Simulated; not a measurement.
{"series": "Pairs of an interstitial H with a defect on a site of B in zinc-blende BN, at the charge -2", "what_changes": "the partner", "about": "These values are gathered from the members' own records, and the series may have further members that aren't given here. A pair of members is compared in the methods that have both. The methods disagree on it if two put it in opposite orders, each by more than any stated margin, and it's otherwise too close to tell if one is within that margin. Signs are counted likewise. A percentage is null where the mean size is within the margin. Agreement between methods doesn't show that they're right.", "quantities": [{"quantity": "the relaxation volume with the Fermi level tied to the valence band's edge, in Å³", "methods_and_checks": ["Plane-wave PAW DFT, from supercells' stresses, with each method on its own lattice. Against measurements, and as a share of their mean size, HSE06 missed the volumes of 12 dopants in Si, Ge, GaAs and diamond by 20% on average, the pressure shifts of 16 levels in Si, Ge, GaAs and InP by 19%, and the traceless dipoles of 6 defects in Si and diamond by 26%, with every clear sign right. Most of those levels' shifts are largely the band's own. No other host was checked, and so no oxide or nitride."], "members": [{"member": "Be on a site of B", "note": "In the search this pair lay above its separated parts at every Fermi level, so it isn't bound, and would last only while they can't move.", "HSE06": 7.8, "DD-r²SCAN": 7.9, "r²SCAN": 7.9}, {"member": "C on a site of B", "HSE06": 10.6, "DD-r²SCAN": 10.8, "r²SCAN": 10.9}, {"member": "Mg on a site of B", "HSE06": 14.8, "DD-r²SCAN": 14.9, "r²SCAN": 15.1}, {"member": "a vacancy of B", "HSE06": 2.9, "DD-r²SCAN": 3.0, "r²SCAN": 2.9}], "agreement": {"margin": 0.7, "all methods": {"on_each_member's_sign": {"agree": 4, "disagree": 0}, "on_each_pair's_order": {"agree": 6, "disagree": 0}}, "DD-r²SCAN against HSE06": {"on_each_member's_sign": {"agree": 4, "disagree": 0}, "on_each_pair's_order": {"agree": 6, "disagree": 0}, "mean_difference": 0.125, "mean_absolute_difference_as_percent_of_the_mean_size": 1.4, "mean_absolute_difference_in_changes_between_members_as_percent_of_their_mean_size": 0.8}, "r²SCAN against HSE06": {"on_each_member's_sign": {"agree": 4, "disagree": 0}, "on_each_pair's_order": {"agree": 6, "disagree": 0}, "mean_difference": 0.175, "mean_absolute_difference_as_percent_of_the_mean_size": 1.9, "mean_absolute_difference_in_changes_between_members_as_percent_of_their_mean_size": 2.9}}}]}